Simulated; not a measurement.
{"property": "nucleation of a metal on a surface: a small cluster, flat against heaped", "metal": "Zn", "atoms": 2, "substrate": "Ti(0001)", "series": ["Zn clusters on Ti(0001), by the number of atoms", "Clusters of 2 atoms on Ti(0001), by the metal", "Clusters of 2 Zn atoms, by the substrate"], "slab": "The slab was cut from the bulk crystal, and its lowest 32 atoms are held. Its cell has 64 atoms.", "method": "Plane-wave PAW DFT, with a dipole correction, a 3×3 k-mesh and 0.15 eV of Gaussian smearing, from which the energies are extrapolated to none. PBEsol (cutoff 420 eV) chose the structures. r²SCAN+rVV10 (450 eV) and RPBE (420 eV) relaxed those again wherever they give a value, with no wider search. Each of these has its own lattice constant, with r²SCAN+rVV10's c/a. In the DFT code each final energy had a search for lower electronic states with collinear spins, which doesn't try every magnetic order. There is no spin–orbit, zero-point or thermal term, and no vibrations were calculated. The free atom is in each method's lowest state, which needn't be the real atom's.", "search": "The learned potentials PET-MAD-S v1.6.0 and PET-OMat-S v1.0.0 (with D3) relaxed 200 random, grown and altered starts, and any that split or came within 4.3 Å of its periodic image was dropped. PBEsol at 420 eV on a 2×2 k-mesh shifted off Γ began to relax 8 of their low structures, and went on with 5, of which 3 had the full settings. A potential also chose some of the relaxations' steps, but every structure here ends on DFT's own forces (at most 0.06 eV/Å, or 0.08 in the other relaxed methods).", "definitions": "A cluster is heaped if an atom sits on top of others, or stands over 1.2 Å above one and clearly further from the slab, so an upright one counts. Any other is called flat, and can be tilted, puckered or even three-dimensional. Either may be a saddle. One under which a bond of the slab has parted counts apart, as reacted. Reactions, alloying and defects weren't searched for. But for their difference, the energies are of the lower of flat and heaped, and a positive binding is a gain.", "known_errors": "This method missed our own marks against measurements. In r²SCAN+rVV10, dimers' binding on metals had a median error of 47% (0.09 eV; always guessing the measured median gives 34%), too strong in 6 of 14, with the right sign in 10 of 11 changes over 0.1 eV. Lone atoms' binding, nearly all on metals, had a median error of 26% (0.53 eV; always guessing the measured median gives 15%), too strong in 21 of 26, with the right sign in 48 of 62 changes over 0.1 eV. Whether the flat cluster of six is the lower gave the observed wetting in 50 of 59 pairs, and wrongly said 'wets' in 9 and 'does not wet' in 0, while guessing that metals alone are wetted gets 50. No nitride, silica or passivated face was among these. A search of twice the effort from another seed, on 25 random pairs of this sort, ended over 0.1 eV lower for 8 of 129 structures and as much higher for 1 (by at most 1.2 eV, or 11% of that one's binding against free atoms). It found 6 forms that the first hadn't, and missed 3. With a denser mesh (and a metal one layer thicker) or a wider sheet, the binding per atom of 12 clusters of four against free atoms moved by at most 0.09 eV (2%). Heaped less flat moved by at most 0.11 eV (10% of its mean size), but for one case whose new search missed the lowest heap, by 2.0 eV.", "doubts": ["Some of these results are doubtful; see the notes after them."], "energies_eV": {"heaped less flat, for the whole cluster (positive if flat is lower)": {"PBEsol": 1.38, "r²SCAN+rVV10": 1.28, "RPBE": 0.96}, "binding per atom, against lone adatoms": {"PBEsol": 0.04, "r²SCAN+rVV10": 0.09, "RPBE": 0.02}, "binding of the last atom, against a lone adatom": {"PBEsol": 0.07, "r²SCAN+rVV10": 0.18, "RPBE": 0.05}, "energy per atom over the bulk metal": {"PBEsol": -0.32, "r²SCAN+rVV10": -0.12, "RPBE": -0.47}, "binding per atom, against free atoms": {"PBEsol": 1.9, "r²SCAN+rVV10": 1.8, "RPBE": 1.21}}, "agreement_on_the_sign": {"heaped less flat, for the whole cluster (positive if flat is lower)": "all 3 methods agree", "binding per atom, against lone adatoms": "too close to tell, as a value is within 0.04 eV of zero"}, "structures_in_PBEsol": {"surface_cell_ang": [[11.6, 0.0], [5.8, 10.05]], "flat": {"shape": "a line", "raised_atoms": 0, "distances_between_neighbours_ang": [2.79], "each_atom's_nearest_in_the_slab_ang": ["Ti 2.57, Ti 2.64, Ti 2.75", "Ti 2.57, Ti 2.64, Ti 2.76"], "heights_over_the_clean_slab's_highest_atom_but_H_ang": [1.99, 1.99], "largest_move_of_a_slab_atom_but_H_ang": 0.11, "atoms'_Hirshfeld_moments_muB": [0.0, 0.0], "moment_of_the_cell_muB": 14.5, "work_function_eV": 4.24, "binding_within_the_cluster_lifted_off_and_frozen_eV": 0.13, "binding_of_that_frozen_cluster_to_the_slab_eV": 3.68, "distance_to_its_periodic_image_ang": 8.8, "atoms_from_its_middle_ang": ["Zn -0.69 -1.21 0.00", "Zn 0.69 1.21 0.00"], "nearest_slab_atoms_ang": ["Ti -0.52 0.30 -2.07", "Ti -1.98 -2.24 -2.06", "Ti 0.95 2.84 -2.06", "Ti 0.92 -2.23 -1.98", "Ti 2.39 0.32 -1.98"]}, "heaped": {"shape": "a line", "raised_atoms": 1, "distances_between_neighbours_ang": [2.47], "each_atom's_nearest_in_the_slab_ang": ["Ti 2.63, Ti 2.64, Ti 2.69", "Ti 4.80"], "heights_over_the_clean_slab's_highest_atom_but_H_ang": [1.98, 4.45], "largest_move_of_a_slab_atom_but_H_ang": 0.1, "atoms'_Hirshfeld_moments_muB": [0.0, 0.0], "moment_of_the_cell_muB": 15.1, "work_function_eV": 3.91, "binding_within_the_cluster_lifted_off_and_frozen_eV": 0.0, "binding_of_that_frozen_cluster_to_the_slab_eV": 2.43, "distance_to_its_periodic_image_ang": 11.6, "atoms_from_its_middle_ang": ["Zn -0.04 0.01 -1.24", "Zn 0.04 -0.01 1.24"], "nearest_slab_atoms_ang": ["Ti 1.31 -0.88 -3.31", "Ti -0.16 1.65 -3.30", "Ti -1.59 -0.86 -3.25"]}}, "lone_adatom": {"binding_against_the_free_atom_eV": {"PBEsol": 1.87, "r²SCAN+rVV10": 1.71, "RPBE": 1.19}, "in_PBEsol": {"each_atom's_nearest_in_the_slab_ang": ["Ti 2.63, Ti 2.65, Ti 2.65"], "heights_over_the_clean_slab's_highest_atom_but_H_ang": [1.95], "largest_move_of_a_slab_atom_but_H_ang": 0.1, "atoms'_Hirshfeld_moments_muB": [0.0], "moment_of_the_cell_muB": 15.3, "work_function_eV": 4.34}}, "free_atom's_unpaired_electrons": {"PBEsol": 0.0, "r²SCAN+rVV10": 0.0, "RPBE": 0.0}, "bulk_metal_cohesive_energy_eV": {"PBEsol": 1.58, "r²SCAN+rVV10": 1.69, "RPBE": 0.74}, "clean_slab_in_PBEsol": {"work_function_eV": 4.47}, "notes_on_the_results": {"doubts": ["The program questioned the state or energy of the lone adatom in PBEsol (unconfirmed_state), the flat cluster in PBEsol (unconfirmed_state), the heaped cluster in PBEsol (unconfirmed_state) and the clean slab in PBEsol (unconfirmed_state).", "The clean slab is magnetic in PBEsol, r²SCAN+rVV10 and RPBE, which may be an artefact, and the energies there include whatever of that magnetism the metal quenches."]}, "run_times": ["search for a cluster's structures on the learned potential PET-MAD-S v1.6.0, 2 runs (65 to 66 atoms): 67 to 262 s each on 8 vCPUs (AMD EPYC, Intel Xeon).", "search for a cluster's structures on the learned potential PET-OMat-S v1.0.0, 2 runs (65 to 66 atoms): 82 to 159 s each on 8 vCPUs (AMD EPYC).", "PBEsol points of a first look at a cluster (first steps chosen on PET-MAD-S v1.6.0, corrected to them), in the DFT code, 6 runs (65 to 66 atoms): 20 to 31 s each on one H100.", "PBEsol points of a first look at a cluster (first steps chosen on PET-OMat-S v1.0.0, corrected to them), in the DFT code, 7 runs (65 to 66 atoms): 18 to 27 s each on one H100.", "PBEsol points that relax a cluster (first steps chosen on PET-MAD-S v1.6.0, corrected to them), in the DFT code (66 atoms): 26 s on one H100.", "PBEsol points that relax a cluster, with the search for lower states (first steps chosen on PET-OMat-S v1.0.0, corrected to them), in the DFT code, 4 runs (65 to 66 atoms): 61 to 95 s each on one H100.", "r²SCAN+rVV10 points that relax a cluster, with the search for lower states (first steps chosen on PET-OMat-S v1.0.0, corrected to them), in the DFT code, 2 runs (66 atoms): 46 to 55 s each on one H100.", "RPBE points that relax a cluster, with the search for lower states (first steps chosen on PET-OMat-S v1.0.0, corrected to them), in the DFT code, 2 runs (66 atoms): 28 to 58 s each on one H100.", "PBEsol single points of a cluster lifted off its slab, with the search for lower states, in the DFT code, 2 runs (2 atoms): 8 to 21 s each on one H100.", "r²SCAN+rVV10 relaxation of a bulk metal in the DFT code, 2 runs (2 atoms): 10 to 12 s each on 8 vCPUs (AMD EPYC).", "r²SCAN+rVV10 relaxation of a clean slab (64 atoms): 1,666 s on 16 vCPUs (AMD EPYC).", "PBEsol relaxation of a bulk metal in the DFT code, 2 runs (2 atoms): 8 to 9 s each on 8 vCPUs (AMD EPYC).", "PBEsol relaxation of a clean slab, 2 runs (64 atoms): 190 to 1,103 s each on 16 vCPUs (AMD EPYC).", "test of whether clusters break a slab's bonds, on the learned potential PET-MAD-S v1.6.0 (68 atoms): 89 s on 4 vCPUs (AMD EPYC).", "test of whether clusters break a slab's bonds, on the learned potential PET-OMat-S v1.0.0 (68 atoms): 66 s on 4 vCPUs (AMD EPYC).", "PBEsol points that relax a cluster, with the search for lower states (first steps chosen on PET-MAD-S v1.6.0, corrected to them), in the DFT code (65 atoms): 61 s on one H100.", "r²SCAN+rVV10 points that relax a cluster, with the search for lower states (first steps chosen on PET-MAD-S v1.6.0, corrected to them), in the DFT code (65 atoms): 50 s on one H100.", "RPBE relaxation of a bulk metal in the DFT code, 2 runs (2 atoms): 8 to 9 s each on 8 vCPUs (AMD EPYC).", "RPBE relaxation of a clean slab, 2 runs (64 atoms): 91 to 288 s each on 16 vCPUs (AMD EPYC).", "RPBE points that relax a cluster, with the search for lower states (first steps chosen on PET-MAD-S v1.6.0, corrected to them), in the DFT code (65 atoms): 38 s on one H100.", "PBEsol single point of a clean slab, with the search for lower states, in the DFT code (64 atoms): 1,028 s on 16 vCPUs (AMD EPYC).", "PBEsol states of a free atom in the DFT code (1 atoms): 11 s on 8 vCPUs (AMD EPYC).", "r²SCAN+rVV10 single point of a clean slab, with the search for lower states, in the DFT code (64 atoms): 422 s on 16 vCPUs (AMD EPYC).", "r²SCAN+rVV10 states of a free atom in the DFT code (1 atoms): 23 s on 8 vCPUs (AMD EPYC).", "RPBE single point of a clean slab, with the search for lower states, in the DFT code (64 atoms): 314 s on 16 vCPUs (AMD EPYC).", "RPBE states of a free atom in the DFT code (1 atoms): 7 s on 8 vCPUs (AMD EPYC)."]}